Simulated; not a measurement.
{"formula": "Y3Pd2Pt", "space_group": "P2_1/m", "property": "orbital make-up of the electronic states", "method": {"name": "r²SCAN, with Löwdin's projections of the states", "program": "our DFT code", "known_error": "In our tests on 61 crystals, our DFT code and VASP agreed within 0.05 eV on a centre and 1 point on a share nine times in ten, but another choice of orbitals often changes a share by 10 to 60% of itself, and typically moves a centre by 0.1 eV, or by 0.3 for an early metal's d and 0.7 for a metal's p."}, "notes": ["Our DFT code projects the states on free atoms' orbitals, made orthogonal by Löwdin's method, and our own script averages over energy, so counts and shares are approximate.", "A shell's centre is the mean energy of the middle 80% of its filled states, over all its element's atoms, and its marks are the means around their 10% and 90% points. Its count includes its share of the bonds, so a formally empty shell has one too.", "Energies are from the Fermi level, and states are counted down to −12 eV, or −17 for Y 4d. A shell may have gaps between its marks, so its centre is a mean and needn't be a level. Weight in a distant band can pull a mark far out, and the centre too.", "Densities of states are of both spins, and are converged to about 5%, except beside narrow peaks and in dips. Those at the Fermi level are averaged over about 0.1 eV, so beside a steep edge they take in its tail.", "The rest of the states lies in shells that aren't named, such as most elements' outer s, or in no orbital, as between the atoms. Most metals' empty p shells aren't projected on, so their neighbours' counts and shares take in part of that weight.", "The d shell of Y is wide enough to take in part of the neighbours' states, so its weight in the filled states and at the Fermi level can be too high.", "These states are calculated without spin–orbit coupling, which would split Pt 5d."], "values": {"filled_shells": {"Y 4d": {"electrons_per_atom": 1.9, "centre_eV": -2.4, "lower_mark_eV": -4.5, "upper_mark_eV": -0.2}, "Pd 4d": {"electrons_per_atom": 9.3, "centre_eV": -3.37, "lower_mark_eV": -4.3, "upper_mark_eV": -2.4}, "Pt 5d": {"electrons_per_atom": 9.0, "centre_eV": -3.5, "lower_mark_eV": -4.4, "upper_mark_eV": -2.4}}, "states_at_the_fermi_level_per_eV_per_atom": 0.6, "mean_states_per_eV_per_atom_in_ranges_from_the_fermi_level": {"−1.5 to 0 eV": 0.4, "−0.3 to 0 eV": 0.59, "0 to 0.3 eV": 0.6, "0 to 1.5 eV": 0.72}, "shares_at_the_fermi_level_percent": {"Y 4d": 66, "Pd 4d": 6, "Pt 5d": 3, "the rest": 26}, "states_at_the_fermi_level_per_eV_per_atom_of_its_element": {"Y 4d": 0.79, "Pd 4d": 0.1, "Pt 5d": 0.11}}, "structure": {"cell": {"a": 5.546, "b": 4.547, "c": 10.626, "beta": 96.74}, "sites": [["Y", "2e", 0.0982, 0.25, 0.2865], ["Y", "2e", 0.2428, 0.25, 0.9578], ["Y", "2e", 0.3867, 0.25, 0.6221], ["Pd", "2e", 0.5897, 0.25, 0.1979], ["Pd", "2e", 0.8547, 0.25, 0.5243], ["Pt", "2e", 0.7306, 0.25, 0.8602]], "relaxed_in": "r²SCAN", "starting_structure": "a guess, made by putting other elements into another crystal's structure, and relaxing or resizing it with learned potentials"}, "ground_state": {"method": "r²SCAN", "program": "our DFT code", "energy_above_hull_meV_per_atom": 0, "magnetic_order": "none"}, "notes_on_the_results": {"notes": ["Within 1.5 eV of the Fermi level the density of states, per eV and atom and averaged over about 0.1 eV, is highest (1.03) at the upper end of that range. Within 1.5 eV of the Fermi level it is lowest (0.17) at −1.15 eV."]}, "run_times": {"this_property": ["Our DFT code, r²SCAN single point with density of states (12 atoms, 224 k-points, 1,260-point k-mesh for the density of states): 54 s on 16 vCPUs (AMD EPYC)."]}}